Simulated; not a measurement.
{"material": "Fd-3m NdPt₂(110) on I4/mmm Ca₄As₂O(001)", "family": "metals on semiconductors and insulators", "design": {"substrate": "Ca4As2O", "film": "NdPt2", "fit": 1}, "method": "One abrupt interface between two stoichiometric slabs in vacuum, at 0 K, with the film strained to the substrate. Indices are on the axes of each space group's standard setting. Each crystal was relaxed beforehand in r²SCAN+rVV10 in VASP. The learned potential PET-MAD ranked its faces and endings, and with D3 chose the arrangement, and but for magnetic metals and some other magnets set the film's thinning and inner displacements and each slab's far face, which DFT holds as they are. r²SCAN+rVV10 in our DFT code (PAW, 480 eV, dipole correction) relaxed up to 6 Å on each side of the interface, and the same atoms of each slab alone, for up to three pairs of endings. The values are those of the pair with the highest work of separation less the cost of its two cuts, which is the potential's less what the bare slabs gain in DFT. Band edges are those of the unstrained bulk crystals in HSE06, plus any spin–orbit shift from r²SCAN in VASP, lined up by the atoms' potentials in each slab's middle, and followed to the interface along any field there.", "check_against_measurements": {"summary": "The barriers were compared with published measurements on 249 pairs, whatever face was measured and with a pair's two barriers related by its measured gap, and were 0.45 eV off for electrons and 0.53 for holes (root mean square), with the largest misses on wide gaps. Their differences between two substrates under one metal beat predicting none, though for electrons only narrowly without the gaps of over 5 eV, but those between two metals on one substrate didn't: they were 0.44 eV off against 0.38, though 70% of those measured at 0.2 eV or more had the right sign. The works were compared with those of 62 pairs, mostly from liquid drops on ceramics or glass and then raised by 28% (the median by which the solid metals' calculated surface energies exceed their liquids' measured surface tensions), and were 0.76 J/m² too high on average, most of all on nitrides, SiC and diamond, and their differences were worse than predicting none (1.04 against 0.54 J/m²). The dipole is unchecked. Where two metals' barriers were calculated to differ by 0.65 eV or more, the measured difference was typically a third of that, so a ranking of metals is the calculation's, and may not hold in real contacts. The 25 electron barriers that were calculated at 0.6 eV or less, with 1.5 eV or more for holes, were 0.5 eV too low on average. About a fifth of the library was added after this comparison: most of its magnets, ordered alloys and semimetals, every crystal of over 24 atoms, and those with Pr, Nd or a noble gas. Eleven electron barriers with those metals, seven of them Cr's, were then 0.77 eV off, or 0.43 without Cr on BN, which was 2.2 eV too low. Three more were stopped unfinished.", "properties": {"electron barrier": {"bar": "missed, with an error in a change of substrate of 0.63 eV, against a bar of 0.40 and 1.31 for predicting no change", "least_change_taken_as_resolved": "0.65 eV"}, "hole barrier": {"bar": "missed, with an error in a change of substrate of 0.80 eV, against a bar of 0.40 and 1.71 for predicting no change", "least_change_taken_as_resolved": "0.8 eV"}}, "failed": {"a barrier's change between two metals on one substrate": "an error of 0.44 eV, against a bar of 0.40 and 0.38 for predicting no change", "work of separation": "an error in a change of 1.04 J/m², against a bar of 0.45 and 0.54 for predicting no change"}}, "known_limit": "Against measurements of liquid metals on crystals with a gap, this method's works of separation did worse than predicting no change. They are those of ideal, clean faces, and can be many times the measured ones, above all on diamond, SiC and nitrides. Our DFT code often warns that a k-mesh, which is shifted off Γ, lacks the crystal's symmetry. For 107 bulk crystals with that warning, the HSE06 gaps were within 0.1 eV of VASP's. Its effect on the slabs is untested.", "warnings": ["The 4f electrons of Nd are held in the core, as for a trivalent atom, by pslibrary's PAW files with an added f projector that was set by agreement with VASP.", "Nothing tests how far the two crystals would react in time, or whether this interface could be grown. Other faces, endings or oxygen contents can give very different values."], "caution": "Some of these results are doubtful; see the notes after them.", "substrate": {"formula": "Ca4As2O", "space_group": "I4/mmm", "lattice_lengths_A": [4.53, 4.53, 15.358], "face": "(001)", "cells_in_the_ending": 1, "outer_planes_before_relaxing": "Ca, As at 0.5 Å, Ca₂O at 2.6 Å", "on_the_relaxed_bare_face": "each element's outermost atom lies at a depth of 0.0 Å for Ca, 0.4 Å for As and 2.5 Å for O", "hse06_gap_eV": 1.86, "r2scan_rvv10_gap_without_spin_orbit_coupling_eV": 1.55, "spin_orbit_coupling_included": true, "bare_ionisation_energy_eV": 3.9, "bare_electron_affinity_eV": 2.04}, "film": {"formula": "NdPt2", "space_group": "Fd-3m", "lattice_lengths_A": [7.74, 7.74, 7.74], "face": "(110)", "cells_in_the_ending": 1, "outer_planes_before_relaxing": "Pt₂, Nd₂Pt₂ at 1.4 Å, Pt₂ at 2.7 Å", "on_the_relaxed_bare_face": "each element's outermost atom lies at a depth of 0.0 Å for Nd and 0.4 Å for Pt", "note": "The lattice lengths are the unstrained crystal's, and the bare levels the strained film's.", "bare_work_function_eV": 3.44}, "fit": "3 cells of NdPt₂(110) on 6 of Ca₄As₂O(001), with [1-1-2] along [010], in 123.1 Å² and 216 atoms; the film is strained by +1.4% and −4.4% in the plane and +2.2% along its normal", "values": {"electron_barrier_eV": 0.69, "hole_barrier_eV": 1.17, "work_of_separation_J_per_m2": 1.75, "shortest_distance_across_A": 2.47, "interface_dipole_eV": 0.71}, "standard_errors": {}, "definitions": {"electron_barrier_eV": "The substrate's conduction edge less the Fermi level.", "hole_barrier_eV": "The Fermi level less the substrate's valence edge.", "work_of_separation_J_per_m2": "The energy to part the interface into two relaxed slabs, with the film still strained.", "shortest_distance_across_A": "The shortest distance between an atom of the substrate and one of the film.", "interface_dipole_eV": "How far joining raises the film's levels against the substrate's, from where a common vacuum level puts them."}, "search": ["the learned potential PET-MAD, with D3's dispersion, relaxed 30 placings of 3 pairs of endings, and has a work of separation of 1.70 J/m² for this one", "Ca₄As₂O ends, before relaxing and in one cell of its face, in Ca, As at 0.5 Å, Ca₂O at 2.6 Å", "NdPt₂ ends, before relaxing and in one cell of its face, in Pt₂, Nd₂Pt₂ at 1.4 Å, Pt₂ at 2.7 Å", "the potential has no spin, and was given La in place of Nd"], "other_endings": ["in the same DFT with NdPt₂ ending in Nd₂Pt₂, Pt₂ at 1.4 Å, Nd₂Pt₂ at 2.7 Å, which ranks 0.32 J/m² behind: electron barrier 0.92 eV, hole barrier 0.94 eV, dipole −0.07 eV and work of separation 1.49 J/m², with a bare work function of 2.90 eV for NdPt₂ and Pt–Ca nearest across (its joined cell's furthest atom, of Ca, moved 1.06 Å; less sure, for the start of a reaction or of mixing)", "in the same DFT with NdPt₂ ending in Pt, Nd₂Pt₂ at 1.4 Å, Pt₂ at 2.7 Å (the cut goes through a plane of Pt₂, and leaves it partly filled, with Pt), which ranks 0.41 J/m² behind: electron barrier 0.85 eV, hole barrier 1.01 eV, dipole +1.08 eV and work of separation 1.30 J/m², with a bare work function of 3.97 eV for NdPt₂ and Pt–As nearest across (its joined cell's furthest atom, of Ca, moved 1.18 Å; less sure, for the start of a reaction or of mixing)"], "bonding": "shortest distance across 2.47 Å (Pt–As, the film's atom first); contacts within 1.17 times their covalent radii and 0.7 Å of both atoms' shortest: Pt–As 4.9 per nm² at 2.47–2.57 Å, Pt–Ca 10.6 per nm² at 2.99–3.32 Å, Nd–Ca 4.9 per nm² at 3.37–3.56 Å", "structure": {"cell_A": [[9.061, 0.0, 0.0], [0.0, 13.591, 0.0], [0.0, 0.0, 50.4]], "symbols": "Ca As Ca Ca O As Ca Ca As Ca Ca O As Ca Ca As Ca Ca O As Ca Ca As Ca Ca O As Ca Ca As Ca Ca O As Ca Ca As Ca Ca O As Ca Ca As Ca Ca O As Ca Ca As Ca Ca O As Ca Ca As Ca Ca O As Ca Ca As Ca Ca O As Ca Ca As Ca Ca O As Ca Ca As Ca Ca O As Ca Ca As Ca Ca O As Ca Ca As Ca Ca O As Ca Ca As Ca Ca O As Ca Ca As Ca Ca O As Ca Ca As Ca Ca O As Ca Ca As Ca Ca O As Ca Nd Nd Pt Pt Pt Pt Nd Nd Pt Pt Pt Pt Nd Nd Pt Pt Pt Pt Nd Nd Pt Pt Pt Pt Nd Nd Pt Pt Pt Pt Nd Nd Pt Pt Pt Pt Nd Nd Pt Pt Pt Pt Nd Nd Pt Pt Pt Pt Nd Nd Pt Pt Pt Pt Nd Nd Pt Pt Pt Pt Nd Nd Pt Pt Pt Pt Nd Nd Pt Pt Pt Pt Nd Nd Pt Pt Pt Pt Nd Nd Pt Pt Pt Pt Nd Nd Pt Pt Pt Pt", "substrate_atoms": 126, "positions_from_the_learned_potential_A": [[0.0, 0.0, 7.66], [2.26, 2.26, 8.06], [2.26, 0.0, 10.17], [9.06, 2.27, 10.18], [9.06, 13.59, 10.13], [2.27, 2.27, 12.27], [0.0, 0.0, 12.8], [2.27, 2.27, 15.22], [0.0, 0.0, 15.75], [0.0, 2.27, 17.85], [2.27, 0.0, 17.85], [2.27, 2.27, 17.85], [4.53, 4.53, 19.95], [2.27, 2.27, 20.48], [0.0, 0.0, 22.9], [2.27, 2.27, 23.43], [2.28, 13.59, 25.47], [0.01, 2.31, 25.54], [9.06, 13.59, 25.51], [2.27, 2.3, 27.76], [4.47, 4.63, 27.97], [0.0, 4.53, 7.66], [2.26, 6.79, 8.06], [2.26, 4.53, 10.17], [9.06, 6.8, 10.18], [9.06, 4.53, 10.13], [2.27, 6.8, 12.27], [0.0, 4.53, 12.8], [2.27, 6.8, 15.22], [0.0, 4.53, 15.75], [0.0, 6.8, 17.85], [2.27, 4.53, 17.85], [2.27, 6.8, 17.85], [4.53, 9.06, 19.95], [2.27, 6.8, 20.48], [0.0, 4.53, 22.9], [2.27, 6.8, 23.43], [2.23, 4.5, 25.5], [9.06, 6.79, 25.43], [9.05, 4.54, 25.33], [2.32, 6.76, 27.46], [4.56, 8.95, 27.94], [0.0, 9.06, 7.66], [2.26, 11.32, 8.06], [2.26, 9.06, 10.17], [9.06, 11.33, 10.18], [9.06, 9.06, 10.13], [2.27, 11.33, 12.27], [0.0, 9.06, 12.8], [2.27, 11.33, 15.22], [0.0, 9.06, 15.75], [0.0, 11.33, 17.85], [2.27, 9.06, 17.85], [2.27, 11.33, 17.85], [4.53, 13.59, 19.95], [2.27, 11.33, 20.48], [0.0, 9.06, 22.9], [2.27, 11.33, 23.43], [2.26, 9.08, 25.43], [9.05, 11.29, 25.54], [0.02, 9.05, 25.4], [2.2, 11.33, 27.62], [4.52, 13.58, 28.18], [4.53, 0.0, 7.66], [6.79, 2.26, 8.06], [6.79, 0.0, 10.17], [4.53, 2.27, 10.18], [4.53, 13.59, 10.13], [6.8, 2.27, 12.27], [4.53, 0.0, 12.8], [6.8, 2.27, 15.22], [4.53, 0.0, 15.75], [4.53, 2.27, 17.85], [6.8, 0.0, 17.85], [6.8, 2.27, 17.85], [9.06, 4.53, 19.95], [6.8, 2.27, 20.48], [4.53, 0.0, 22.9], [6.8, 2.27, 23.43], [6.78, 0.01, 25.47], [4.55, 2.26, 25.56], [4.53, 13.59, 25.55], [6.86, 2.26, 27.61], [8.66, 4.82, 28.35], [4.53, 4.53, 7.66], [6.79, 6.79, 8.06], [6.79, 4.53, 10.17], [4.53, 6.8, 10.18], [4.53, 4.53, 10.13], [6.8, 6.8, 12.27], [4.53, 4.53, 12.8], [6.8, 6.8, 15.22], [4.53, 4.53, 15.75], [4.53, 6.8, 17.85], [6.8, 4.53, 17.85], [6.8, 6.8, 17.85], [9.06, 9.06, 19.95], [6.8, 6.8, 20.48], [4.53, 4.53, 22.9], [6.8, 6.8, 23.43], [6.8, 4.5, 25.44], [4.53, 6.79, 25.38], [4.52, 4.52, 25.52], [6.74, 6.85, 27.46], [0.36, 8.81, 28.25], [4.53, 9.06, 7.66], [6.79, 11.32, 8.06], [6.79, 9.06, 10.17], [4.53, 11.33, 10.18], [4.53, 9.06, 10.13], [6.8, 11.33, 12.27], [4.53, 9.06, 12.8], [6.8, 11.33, 15.22], [4.53, 9.06, 15.75], [4.53, 11.33, 17.85], [6.8, 9.06, 17.85], [6.8, 11.33, 17.85], [9.06, 13.59, 19.95], [6.8, 11.33, 20.48], [4.53, 9.06, 22.9], [6.8, 11.33, 23.43], [6.83, 9.09, 25.5], [4.51, 11.33, 25.56], [4.54, 9.07, 25.51], [6.79, 11.27, 27.81], [0.0, 0.02, 27.86], [7.66, 9.46, 42.72], [7.27, 13.08, 42.74], [5.97, 2.18, 42.17], [4.45, 13.52, 42.09], [0.41, 11.46, 41.51], [5.49, 11.07, 41.48], [6.08, 0.48, 39.62], [2.86, 12.96, 39.62], [7.49, 11.24, 39.72], [8.99, 13.51, 39.76], [5.24, 11.24, 38.26], [0.68, 11.26, 38.26], [7.51, 9.56, 36.84], [7.47, 12.94, 36.84], [5.98, 2.19, 36.84], [4.47, 13.52, 36.84], [0.69, 11.25, 35.44], [5.22, 11.25, 35.44], [6.06, 0.44, 33.98], [2.88, 12.97, 33.99], [7.5, 11.23, 34.02], [8.99, 13.51, 34.01], [5.28, 11.23, 32.6], [0.56, 11.37, 32.45], [7.48, 9.58, 31.0], [7.36, 13.04, 30.88], [5.95, 2.24, 31.34], [4.48, 13.52, 31.29], [0.83, 11.38, 29.75], [5.29, 11.17, 29.84], [1.62, 0.4, 42.72], [1.23, 4.02, 42.74], [8.99, 6.71, 42.17], [7.47, 4.46, 42.09], [3.43, 2.4, 41.51], [8.51, 2.01, 41.48], [0.04, 5.01, 39.62], [5.88, 3.9, 39.62], [1.45, 2.18, 39.72], [2.95, 4.45, 39.76], [8.26, 2.18, 38.26], [3.7, 2.19, 38.26], [1.47, 0.5, 36.84], [1.43, 3.88, 36.84], [9.0, 6.72, 36.84], [7.49, 4.45, 36.84], [3.71, 2.19, 35.44], [8.25, 2.19, 35.44], [9.05, 5.01, 33.98], [5.98, 3.83, 34.08], [1.44, 2.18, 34.03], [2.96, 4.44, 34.03], [8.37, 2.08, 32.47], [3.66, 2.2, 32.62], [1.6, 0.42, 30.92], [1.45, 3.85, 31.03], [8.99, 6.72, 31.14], [7.56, 4.45, 31.33], [3.66, 2.32, 29.86], [8.12, 2.13, 29.78], [4.64, 4.93, 42.72], [4.25, 8.55, 42.74], [2.95, 11.24, 42.17], [1.43, 8.99, 42.09], [6.45, 6.93, 41.51], [2.47, 6.54, 41.48], [3.06, 9.54, 39.62], [8.9, 8.43, 39.62], [4.47, 6.71, 39.72], [5.97, 8.98, 39.76], [2.22, 6.71, 38.26], [6.72, 6.73, 38.26], [4.49, 5.03, 36.84], [4.45, 8.41, 36.84], [2.96, 11.25, 36.84], [1.45, 8.98, 36.84], [6.73, 6.72, 35.44], [2.2, 6.72, 35.44], [2.96, 9.6, 34.07], [8.93, 8.45, 33.96], [4.47, 6.71, 34.02], [5.95, 8.99, 34.03], [2.19, 6.67, 32.6], [6.73, 6.79, 32.6], [4.6, 5.02, 31.31], [4.3, 8.42, 31.26], [2.99, 11.19, 31.32], [1.34, 9.0, 31.3], [6.56, 6.83, 29.9], [2.34, 6.61, 29.89]], "relaxed_positions_A": [[0.0, 0.0, 7.66], [2.26, 2.26, 8.06], [2.26, 0.0, 10.17], [9.06, 2.27, 10.18], [9.06, 13.59, 10.13], [2.27, 2.27, 12.27], [0.0, 0.0, 12.8], [2.27, 2.27, 15.22], [0.0, 0.0, 15.75], [0.0, 2.27, 17.85], [2.27, 0.0, 17.85], [2.27, 2.27, 17.85], [4.53, 4.53, 19.95], [2.27, 2.27, 20.48], [0.0, 0.0, 22.9], [2.27, 2.27, 23.43], [2.28, 13.58, 25.48], [0.0, 2.31, 25.55], [9.06, 13.59, 25.51], [2.29, 2.28, 27.72], [4.47, 4.63, 28.01], [0.0, 4.53, 7.66], [2.26, 6.79, 8.06], [2.26, 4.53, 10.17], [9.06, 6.8, 10.18], [9.06, 4.53, 10.13], [2.27, 6.8, 12.27], [0.0, 4.53, 12.8], [2.27, 6.8, 15.22], [0.0, 4.53, 15.75], [0.0, 6.8, 17.85], [2.27, 4.53, 17.85], [2.27, 6.8, 17.85], [4.53, 9.06, 19.95], [2.27, 6.8, 20.48], [0.0, 4.53, 22.9], [2.27, 6.8, 23.43], [2.23, 4.51, 25.5], [9.06, 6.79, 25.45], [9.05, 4.54, 25.28], [2.31, 6.74, 27.45], [4.57, 8.91, 28.0], [0.0, 9.06, 7.66], [2.26, 11.32, 8.06], [2.26, 9.06, 10.17], [9.06, 11.33, 10.18], [9.06, 9.06, 10.13], [2.27, 11.33, 12.27], [0.0, 9.06, 12.8], [2.27, 11.33, 15.22], [0.0, 9.06, 15.75], [0.0, 11.33, 17.85], [2.27, 9.06, 17.85], [2.27, 11.33, 17.85], [4.53, 13.59, 19.95], [2.27, 11.33, 20.48], [0.0, 9.06, 22.9], [2.27, 11.33, 23.43], [2.25, 9.07, 25.46], [9.06, 11.28, 25.57], [0.0, 9.05, 25.3], [2.19, 11.3, 27.64], [4.52, 13.59, 28.3], [4.53, 0.0, 7.66], [6.79, 2.26, 8.06], [6.79, 0.0, 10.17], [4.53, 2.27, 10.18], [4.53, 13.59, 10.13], [6.8, 2.27, 12.27], [4.53, 0.0, 12.8], [6.8, 2.27, 15.22], [4.53, 0.0, 15.75], [4.53, 2.27, 17.85], [6.8, 0.0, 17.85], [6.8, 2.27, 17.85], [9.06, 4.53, 19.95], [6.8, 2.27, 20.48], [4.53, 0.0, 22.9], [6.8, 2.27, 23.43], [6.78, 0.0, 25.49], [4.54, 2.25, 25.56], [4.53, 13.58, 25.47], [6.86, 2.28, 27.62], [8.64, 4.84, 28.47], [4.53, 4.53, 7.66], [6.79, 6.79, 8.06], [6.79, 4.53, 10.17], [4.53, 6.8, 10.18], [4.53, 4.53, 10.13], [6.8, 6.8, 12.27], [4.53, 4.53, 12.8], [6.8, 6.8, 15.22], [4.53, 4.53, 15.75], [4.53, 6.8, 17.85], [6.8, 4.53, 17.85], [6.8, 6.8, 17.85], [9.06, 9.06, 19.95], [6.8, 6.8, 20.48], [4.53, 4.53, 22.9], [6.8, 6.8, 23.43], [6.81, 4.51, 25.46], [4.53, 6.79, 25.38], [4.53, 4.52, 25.49], [6.74, 6.83, 27.46], [0.38, 8.71, 28.45], [4.53, 9.06, 7.66], [6.79, 11.32, 8.06], [6.79, 9.06, 10.17], [4.53, 11.33, 10.18], [4.53, 9.06, 10.13], [6.8, 11.33, 12.27], [4.53, 9.06, 12.8], [6.8, 11.33, 15.22], [4.53, 9.06, 15.75], [4.53, 11.33, 17.85], [6.8, 9.06, 17.85], [6.8, 11.33, 17.85], [9.06, 13.59, 19.95], [6.8, 11.33, 20.48], [4.53, 9.06, 22.9], [6.8, 11.33, 23.43], [6.82, 9.08, 25.51], [4.51, 11.33, 25.57], [4.53, 9.07, 25.5], [6.78, 11.3, 27.79], [0.01, 0.01, 27.92], [7.66, 9.48, 42.65], [7.28, 13.1, 42.67], [5.98, 2.2, 42.1], [4.45, 13.54, 42.02], [0.41, 11.49, 41.44], [5.49, 11.09, 41.4], [6.08, 0.5, 39.55], [2.86, 12.99, 39.55], [7.5, 11.26, 39.65], [9.0, 13.54, 39.68], [5.25, 11.26, 38.18], [0.68, 11.28, 38.19], [7.52, 9.58, 36.77], [7.48, 12.96, 36.77], [5.98, 2.21, 36.77], [4.48, 13.54, 36.76], [0.7, 11.27, 35.37], [5.23, 11.27, 35.37], [6.03, 0.49, 33.98], [2.93, 12.98, 33.99], [7.5, 11.26, 33.99], [9.0, 13.53, 34.02], [5.25, 11.26, 32.62], [0.62, 11.39, 32.49], [7.48, 9.58, 31.16], [7.4, 13.03, 31.01], [5.94, 2.27, 31.3], [4.48, 13.54, 31.32], [0.81, 11.4, 29.8], [5.36, 11.16, 29.89], [1.62, 0.42, 42.65], [1.24, 4.04, 42.67], [9.0, 6.73, 42.1], [7.47, 4.48, 42.02], [3.43, 2.43, 41.44], [8.51, 2.03, 41.4], [0.04, 5.03, 39.55], [5.88, 3.93, 39.55], [1.46, 2.2, 39.65], [2.96, 4.48, 39.68], [8.27, 2.2, 38.18], [3.7, 2.22, 38.19], [1.48, 0.52, 36.77], [1.44, 3.9, 36.77], [9.0, 6.74, 36.77], [7.5, 4.48, 36.76], [3.72, 2.21, 35.37], [8.25, 2.21, 35.37], [9.01, 5.05, 33.99], [5.99, 3.85, 34.05], [1.45, 2.21, 33.99], [2.96, 4.47, 34.02], [8.32, 2.1, 32.51], [3.69, 2.22, 32.62], [1.56, 0.46, 31.07], [1.46, 3.91, 31.18], [9.01, 6.74, 31.09], [7.56, 4.47, 31.35], [3.57, 2.35, 29.9], [8.15, 2.12, 29.82], [4.64, 4.95, 42.65], [4.26, 8.57, 42.67], [2.96, 11.26, 42.1], [1.43, 9.01, 42.02], [6.45, 6.96, 41.44], [2.47, 6.56, 41.4], [3.06, 9.56, 39.55], [8.9, 8.46, 39.55], [4.48, 6.73, 39.65], [5.98, 9.01, 39.68], [2.23, 6.73, 38.18], [6.72, 6.75, 38.19], [4.5, 5.05, 36.77], [4.46, 8.43, 36.77], [2.96, 11.27, 36.77], [1.46, 9.01, 36.76], [6.74, 6.74, 35.37], [2.21, 6.74, 35.37], [2.95, 9.63, 34.05], [8.99, 8.44, 33.98], [4.47, 6.74, 33.96], [5.97, 9.01, 34.02], [2.17, 6.68, 32.6], [6.78, 6.82, 32.59], [4.61, 5.04, 31.35], [4.33, 8.45, 31.34], [3.0, 11.22, 31.3], [1.37, 9.02, 31.34], [6.51, 6.85, 29.92], [2.44, 6.64, 29.92]], "largest_force_eV_per_A": 0.034}, "notes_on_the_results": {"warnings": ["Alone, the slab of NdPt₂ has rearranged, moving an atom of Nd by 1.7 Å. Its bare levels are that slab's, and the work is measured against it."]}, "run_times": ["structure search with the learned potential PET-MAD and D3 (216 atoms): 508 s on 16 vCPUs (AMD EPYC).", "r²SCAN+rVV10 potentials and edges of a bulk crystal in our DFT code (7 atoms): 5 s on 16 vCPUs (AMD EPYC).", "HSE06 band edges of a bulk crystal in our DFT code (7 atoms): 9 s on 16 vCPUs (AMD EPYC).", "r²SCAN+rVV10 relaxation of a slab in our DFT code, 7 runs (90 to 216 atoms): 175 to 2,100 s each on 16 vCPUs (AMD EPYC, Intel Xeon).", "r²SCAN+rVV10 single point of a slab in our DFT code, 3 runs (216 atoms): 699 to 862 s each on 60 vCPUs (AMD EPYC, Intel Xeon).", "r²SCAN+rVV10 single point of a slab in our DFT code, 4 runs (90 to 126 atoms): 228 to 476 s each on 16 vCPUs (AMD EPYC, Intel Xeon)."]}